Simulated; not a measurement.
{"subject": "Segregation of C to the (11-24)[1-100] symmetric tilt boundary of Ru (hcp)", "series": ["Guests at the (11-24)[1-100] symmetric tilt boundary of Ru (hcp), in which the guest changes", "C at the grain boundaries of Ru (hcp), in which the boundary changes", "C at the (11-24)[1-100] symmetric tilt boundary of hcp metals, in which the host changes"], "method": "Plane-wave PAW r²SCAN, at a cutoff of 450 eV, with no spin–orbit coupling, zero-point energy or entropy. The periodic cell has 120 sites and one guest for every 0.65 nm² of the boundary, 8.3 Å from its images. Its size is fixed, and its second boundary, whose atoms are held, is 12.9 Å away. The learned potential PET-MAD proposed forms at the boundary from 115 starts. r²SCAN relaxed 10 of those forms, mostly the likeliest to be lowest. The perfect crystal, in a cell of 96 sites, was searched likewise. The starts had the guest both on sites and in holes, and an atom that it replaces goes to the perfect crystal. A guest beside a vacancy wasn't tried, and a large one may lie lower there. Relaxations ran to 0.015 eV/Å, looser than the program's default, on 6 k-points with a Gaussian smearing of 0.25 eV. Each energy is a single point on 34 k-points, at a smearing of 0.15 eV, with a search for lower electronic states, extrapolated to no smearing. In those the program solves a few k-points and interpolates to the rest, which isn't its default, and the search's trials take a coarser mesh. The other cells' meshes are about as dense. The other methods are such single points on r²SCAN's lowest structures, scaled to their own volume of Ru: PBEsol (390 eV, lengths × 0.9954) and RPBE (390 eV, lengths × 1.0116). Neighbours are an element's atoms up to 1.25 times as far as its nearest. A segregation energy is a form's energy less that of the guest's lowest form in the perfect crystal, so a negative one means that the boundary binds it. Whether the guest would dissolve or precipitate isn't tested.", "known_errors": "In our tests on 14 cases in metals, twice the area moved the lowest segregation energy by 0.04 eV on average (6% of the mean size, and at most 0.20 eV), and the change in the work of separation by 0.05 eV on average (5% of the mean size, and at most 0.39 eV). Harder searches on other potentials found a form over 0.05 eV lower, in the bulk or at the boundary, in none of 40 random cases, and on the faces in 1 of 40.", "lab_check": "This sort missed its lab check, of segregation energies in metals. Differences between guests' enthalpies in one metal were off by 0.43 eV, or 139% of their measured size. The median of three of our higher-energy boundaries stood for a polycrystal. Ours is the lowest site's energy at 0 K, while a measurement is made hot, and averages over many sites.", "clean_boundary": {"method": "r²SCAN", "crystal": "hcp", "disorientation_deg": 76.47, "energy_J_m2": 1.985, "excess_volume_A": 0.33, "work_of_separation_J_m2": 5.03, "roomiest_hole_radius_A": 2.19, "roomiest_hole_radius_in_the_bulk_A": 1.89, "repeat_in_coincidence_cells": 1, "found_by": "A search of 1,062 trials on interatomic potentials, ranked by the learned PET-MAD, varied the grains' slide, the boundary's number of atoms and its repeat, at the crystal's composition. r²SCAN relaxed the lowest candidates, and this is the lowest of those that ended soundly, or the simplest that ties with it."}, "in_the_perfect_crystal": [{"form": "interstitial", "r²SCAN": {"nearest_site_of_the_clean_cell_A": 1.89, "guest_to_neighbours_A": {"Ru": [2.0, 2.0, 2.0, 2.0, 2.0, 2.0]}, "guest_Voronoi_volume_A3": 8.0, "largest_move_of_the_host_A": 0.11, "guest_Bader_charge_e": -0.9}}, {"form": "off its site, with one Ru site left empty 1.6 Å away", "r²SCAN": {"site_without_the_guest": {"neighbours": "12 Ru at a mean 2.67 Å", "Voronoi_volume_A3": 13.5}, "guest_off_that_site_A": 1.59, "guest_to_neighbours_A": {"Ru": [1.97, 1.97, 1.98, 1.98, 2.2]}, "guest_Voronoi_volume_A3": 11.5, "largest_move_of_the_host_A": 0.08, "guest_Bader_charge_e": -0.76, "above_the_lowest_eV": 1.9}}], "at_the_boundary": [{"form": "interstitial, on the plane", "such_places_per_nm2": 6.2, "r²SCAN": {"nearest_site_of_the_clean_cell_A": 1.8, "guest_to_neighbours_A": {"Ru": [1.95, 2.01, 2.01, 2.12, 2.13]}, "guest_Voronoi_volume_A3": 10.3, "largest_move_of_the_host_A": 0.15, "guest_Bader_charge_e": -0.76, "segregation_energy_eV": -1.43}}, {"form": "interstitial, on the plane", "such_places_per_nm2": 6.2, "r²SCAN": {"nearest_site_of_the_clean_cell_A": 1.81, "guest_to_neighbours_A": {"Ru": [1.95, 2.0, 2.0, 2.03, 2.26, 2.26]}, "guest_Voronoi_volume_A3": 9.7, "largest_move_of_the_host_A": 0.14, "guest_Bader_charge_e": -0.83, "segregation_energy_eV": -1.2}}, {"form": "interstitial, on the plane", "such_places_per_nm2": 6.2, "r²SCAN": {"nearest_site_of_the_clean_cell_A": 1.92, "guest_to_neighbours_A": {"Ru": [1.96, 1.96, 2.03, 2.21, 2.21]}, "guest_Voronoi_volume_A3": 10.2, "largest_move_of_the_host_A": 0.06, "guest_Bader_charge_e": -0.75, "segregation_energy_eV": -1.01}}, {"form": "interstitial, 1.6 Å from the plane", "such_places_per_nm2": 12.4, "r²SCAN": {"nearest_site_of_the_clean_cell_A": 1.79, "guest_to_neighbours_A": {"Ru": [1.96, 1.98, 1.99, 1.99, 2.03, 2.17]}, "guest_Voronoi_volume_A3": 8.3, "largest_move_of_the_host_A": 0.18, "guest_Bader_charge_e": -0.9, "segregation_energy_eV": -0.41}}, {"form": "interstitial, 4.3 Å from the plane", "such_places_per_nm2": 12.4, "r²SCAN": {"nearest_site_of_the_clean_cell_A": 1.87, "guest_to_neighbours_A": {"Ru": [1.99, 1.99, 2.0, 2.01, 2.02, 2.03]}, "guest_Voronoi_volume_A3": 8.1, "largest_move_of_the_host_A": 0.13, "guest_Bader_charge_e": -0.9, "segregation_energy_eV": -0.15}}, {"form": "interstitial, 3.0 Å from the plane", "such_places_per_nm2": 12.4, "r²SCAN": {"nearest_site_of_the_clean_cell_A": 1.42, "guest_to_neighbours_A": {"Ru": [1.89, 1.99, 2.0, 2.03, 2.07]}, "guest_Voronoi_volume_A3": 8.8, "largest_move_of_the_host_A": 0.5, "guest_Bader_charge_e": -0.8, "segregation_energy_eV": -0.14}}, {"form": "in place of Ru, 1.7 Å from the plane", "such_places_per_nm2": 12.4, "r²SCAN": {"site_without_the_guest": {"neighbours": "10 Ru at a mean 2.63 Å", "Voronoi_volume_A3": 14.0}, "guest_off_that_site_A": 0.67, "guest_to_neighbours_A": {"Ru": [1.97, 2.08, 2.08, 2.15, 2.22]}, "guest_Voronoi_volume_A3": 10.3, "largest_move_of_the_host_A": 0.96, "guest_Bader_charge_e": -0.77, "segregation_energy_eV": -0.1}}, {"form": "interstitial, 1.2 Å from the plane", "such_places_per_nm2": 12.4, "r²SCAN": {"nearest_site_of_the_clean_cell_A": 1.48, "guest_to_neighbours_A": {"Ru": [1.85, 1.87, 1.94, 1.98]}, "guest_Voronoi_volume_A3": 10.1, "largest_move_of_the_host_A": 0.4, "guest_Bader_charge_e": -0.69, "segregation_energy_eV": 0.04}}, {"form": "interstitial, 2.7 Å from the plane", "such_places_per_nm2": 12.4, "r²SCAN": {"nearest_site_of_the_clean_cell_A": 1.78, "guest_to_neighbours_A": {"Ru": [1.96, 1.97, 1.99, 1.99, 2.01, 2.06]}, "guest_Voronoi_volume_A3": 8.0, "largest_move_of_the_host_A": 0.21, "guest_Bader_charge_e": -0.91, "segregation_energy_eV": 0.07}}, {"form": "interstitial, 2.6 Å from the plane", "such_places_per_nm2": 12.4, "r²SCAN": {"nearest_site_of_the_clean_cell_A": 1.26, "guest_to_neighbours_A": {"Ru": [1.87, 1.95, 1.98, 2.0, 2.33]}, "guest_Voronoi_volume_A3": 9.6, "largest_move_of_the_host_A": 0.69, "guest_Bader_charge_e": -0.72, "segregation_energy_eV": 0.35}}], "lowest_form": {"segregation_energy_eV": {"r²SCAN": -1.43, "PBEsol": -1.47, "RPBE": -1.26}, "agreement": "The methods agree on the sign. In r²SCAN, PBEsol and RPBE the boundary binds the guest. They span 0.21 eV, or 14% of the largest."}, "cohesion": {"method": "The cell is parted at the weakest cut that was found for the clean boundary (others may be as weak) by 13 Å of vacuum, with a dipole correction, and relaxed. The change in the work of separation is the guest's energy on the faces less that in its lowest form at the boundary (Rice and Wang's measure), so a positive one strengthens it and a negative one embrittles it. This is ideal brittle parting, with no plasticity, and it matters only as far as the guest gathers there. r²SCAN relaxed 8 of the potential's forms on the faces.", "lab_check": "This sort passed its lab check, of the sign of a guest's effect on cohesion in metals. Most of those measurements are loose, and the size of the change is unchecked.", "doubts": ["Some of these results are doubtful; see the notes after them."], "with_the_guest_in_its_lowest_form_on_or_just_under_either_face": {"form": "in the outermost plane of a face, with one Ru site left empty 3.0 Å away", "r²SCAN": {"site_without_the_guest": {"neighbours": "6 Ru at a mean 2.60 Å"}, "guest_off_that_site_A": 3.01, "guest_to_neighbours_A": {"Ru": [1.99, 2.01, 2.05, 2.05]}, "largest_move_of_the_host_A": 0.09, "guest_Bader_charge_e": -0.8, "change_in_work_function_eV": 0.17, "segregation_energy_eV": -1.82}, "change_in_work_of_separation_eV_per_guest": {"r²SCAN": -0.39, "PBEsol": -0.38, "RPBE": -0.42}, "at_this_coverage": {"r²SCAN": {"J_m2": -0.1, "percent_of_the_clean_work": -1.9}}, "agreement": "The methods agree on the sign. In r²SCAN, PBEsol and RPBE it lowers the work of separation of the boundary. They span 0.04 eV, or 10% of the largest."}, "with_the_guest_left_where_that_cut_finds_it": {"form": "added, 0.5 Å beyond the outermost plane of a face", "r²SCAN": {"guest_to_neighbours_A": {"Ru": [1.91, 1.94, 2.03, 2.24]}, "largest_move_of_the_host_A": 0.1, "guest_Bader_charge_e": -0.73, "change_in_work_function_eV": 0.28, "segregation_energy_eV": -1.68}, "change_in_work_of_separation_eV_per_guest": {"r²SCAN": -0.25, "PBEsol": -0.24, "RPBE": -0.34}, "at_this_coverage": {"r²SCAN": {"J_m2": -0.06, "percent_of_the_clean_work": -1.2}}, "agreement": "The methods agree on the sign. In r²SCAN, PBEsol and RPBE it lowers the work of this parting, which isn't the easiest. They span 0.10 eV, or 29% of the largest."}, "notes_on_the_results": {"doubts": ["In r²SCAN, on the faces, the cell without the guest is magnetic, which may be an artefact."]}}, "structure": {"about": "The lowest form at the boundary, relaxed in r²SCAN, in Å, from the guest outwards. The boundary is normal to z.", "cell": [[4.684, -6.886, 0.0], [4.684, 6.886, 0.0], [0.0, 0.0, 25.767]], "atoms": "C 0.00 0.00 0.00; Ru 0.81 1.78 0.00; Ru 0.77 -0.43 1.81; Ru 0.77 -0.43 -1.81; Ru -1.63 0.66 1.19; Ru -1.63 0.66 -1.19; Ru 2.33 -1.84 0.00; Ru -2.42 -1.83 0.00; Ru -0.06 -2.84 1.16; Ru -0.07 -2.85 -1.16; Ru -0.02 1.98 -2.69; Ru -0.02 1.98 2.69; Ru 3.11 0.64 -1.16; Ru 3.12 0.64 1.16; Ru -1.63 -1.50 2.64; Ru -1.64 -1.50 -2.64; Ru 2.28 3.05 -1.83; Ru 2.28 3.06 1.82; Ru -0.04 4.09 1.18; Ru -0.04 4.09 -1.18; Ru -2.40 3.07 1.80; Ru 3.05 -1.47 -2.64; Ru -2.40 3.07 -1.80; Ru 3.05 -1.47 2.64; Ru 2.27 0.91 3.57; Ru 2.27 0.91 -3.57; Ru -3.92 -0.38 1.81; Ru -3.92 -0.38 -1.81; Ru -0.04 -0.16 4.35; Ru -0.04 -0.16 -4.35; Ru -2.43 0.89 3.59; Ru -2.43 0.89 -3.60; Ru 0.77 -2.53 3.56; Ru 0.77 -2.53 -3.56; Ru 0.77 -5.28 0.00; Ru -0.01 -4.93 2.64; Ru -0.01 -4.93 -2.64; Ru 0.77 4.35 -3.58; Ru 0.77 4.35 3.58; Ru -1.61 3.28 4.35; Ru -1.61 3.28 -4.36; Ru 0.74 2.22 5.21; Ru 0.74 2.22 -5.21; Ru 2.31 -1.21 5.20; Ru 2.30 -1.21 -5.20; Ru -2.37 -1.22 5.20; Ru -2.37 -1.22 -5.20; Ru -1.60 -3.59 4.38; Ru -1.60 -3.59 -4.38; Ru -1.60 1.16 6.03; Ru -1.60 1.16 -6.04; Ru -0.04 -2.28 6.03; Ru -0.04 -2.28 -6.03; Ru 3.08 1.15 6.02; Ru 3.08 1.16 -6.03; Ru 0.74 0.11 6.88; Ru 0.74 0.11 -6.89; Ru 0.73 -4.66 5.21; Ru 0.73 -4.66 -5.21; Ru -0.05 4.60 6.03; Ru -0.05 4.60 -6.03; Ru -3.94 0.10 6.88; Ru -1.61 -0.96 7.71; Ru -3.94 0.10 -6.89; Ru -1.61 -0.96 -7.71; Ru 2.29 -3.34 6.88; Ru 2.29 -3.34 -6.89; Ru -0.05 6.73 -4.35; Ru -0.05 6.73 4.35; Ru -2.39 -3.34 6.88; Ru -2.39 -3.34 -6.89; Ru -0.03 2.48 7.70; Ru -0.04 2.48 -7.70; Ru 3.07 -0.96 7.70; Ru 3.07 -0.96 -7.70; Ru 0.74 -2.02 8.55; Ru 0.74 -2.02 -8.56; Ru -0.04 -4.41 7.70; Ru -0.04 -4.41 -7.71; Ru 2.30 1.42 8.55; Ru 2.30 1.42 -8.56; Ru -2.38 1.42 8.56; Ru -2.39 1.42 -8.56; Ru -0.08 0.36 9.33; Ru -0.08 0.36 -9.33; Ru 0.74 4.86 8.55; Ru 0.74 4.86 -8.55; Ru -1.57 -3.08 9.33; Ru -1.57 -3.08 -9.33; Ru -1.57 3.80 9.33; Ru -1.57 3.80 -9.33; Ru 2.33 -0.70 10.27; Ru 2.33 -0.70 -10.27; Ru -2.36 -0.70 10.27; Ru -2.36 -0.70 -10.27; Ru 0.71 2.74 10.27; Ru 0.71 2.74 -10.27; Ru 0.71 -4.14 10.27; Ru 0.71 -4.14 -10.27; Ru -0.06 -1.81 11.10; Ru -0.06 -1.81 -11.10; Ru -1.59 1.64 11.10; Ru -1.59 1.64 -11.10; Ru -0.08 -6.52 9.33; Ru -0.08 -6.52 -9.34; Ru 3.10 1.64 11.10; Ru 3.10 1.64 -11.10; Ru 0.74 0.62 11.72; Ru 0.74 0.62 -11.72; Ru -0.06 5.08 11.10; Ru -0.06 5.08 -11.10; Ru 2.30 -2.82 11.72; Ru 2.30 -2.82 -11.72; Ru -2.39 -2.82 11.72; Ru -2.39 -2.82 -11.72; Ru -3.95 0.62 11.72; Ru -3.95 0.62 -11.72; Ru -1.60 -0.37 12.88; Ru -0.05 3.07 12.88; Ru 3.08 -0.37 12.88; Ru -0.05 -3.82 12.88"}, "run_times": ["relaxations with the learned potential PET-MAD, which propose the guest's sites, 3 runs (96 to 120 atoms): 130 to 613 s each on 16 vCPUs (AMD EPYC).", "r²SCAN relaxation, 18 runs (96 to 121 atoms): 79 to 841 s each on 8 vCPUs (AMD EPYC, Intel Xeon).", "r²SCAN single point, with a search for lower electronic states, in the DFT code, 3 runs (96 to 97 atoms): 659 to 758 s each on 8 vCPUs (AMD EPYC).", "PBEsol stresses of the perfect crystal, for its lattice, in the DFT code (2 atoms): 13 s on 16 vCPUs (AMD EPYC).", "PBEsol single point, with a search for lower electronic states, in the DFT code, 2 runs (96 to 97 atoms): 377 to 478 s each on 8 vCPUs (AMD EPYC).", "RPBE stresses of the perfect crystal, for its lattice, in the DFT code (2 atoms): 13 s on 16 vCPUs (AMD EPYC).", "RPBE single point, with a search for lower electronic states, in the DFT code, 2 runs (96 to 97 atoms): 419 to 478 s each on 8 vCPUs (AMD EPYC).", "r²SCAN single point, with a search for lower electronic states, in the DFT code, 12 runs (120 to 121 atoms): 37 to 226 s each on one H200.", "r²SCAN single point, with a search for lower electronic states, in the DFT code, 2 runs (121 atoms): 901 to 1,032 s each on 16 vCPUs (AMD EPYC).", "PBEsol single point, with a search for lower electronic states, in the DFT code, 5 runs (120 to 121 atoms): 30 to 40 s each on one H200.", "RPBE single point, with a search for lower electronic states, in the DFT code, 5 runs (120 to 121 atoms): 26 to 45 s each on one H200.", "r²SCAN relaxation, 5 runs (119 to 120 atoms): 610 to 1,766 s each on 16 vCPUs (AMD EPYC, Intel Xeon).", "r²SCAN relaxation, 10 runs (120 to 121 atoms): 23 to 81 s each on one H200."]}